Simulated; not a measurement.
{"series": "O replaced by 2 Cl (1/4 for each (1×1) cell), on bare (100) faces of the class: oxide", "what_changes": "the material, and with it the slab's cell and thickness", "about": "These values are gathered from the members' own records, and the series may have further members that aren't given here. A pair of members is compared in the methods that have both. The methods disagree on it if two put it in opposite orders, each by more than any stated margin, and it's otherwise too close to tell if one is within that margin. Signs are counted likewise. A percentage is null where the mean size is within the margin. Agreement between methods doesn't show that they're right.", "quantities": [{"quantity": "the mean energy of O(surface) + 2 HCl(g) → 2 Cl(surface) + H₂O(g), in eV", "methods_and_checks": ["r²SCAN+rVV10, on the lowest structures that a search on learned potentials and DFT's relaxations found. A mean or a change counts from the starting surface. RPBE, rev-vdW-DF2 and HSE06 are single points on the r²SCAN+rVV10 structures and lattice, and of those only rev-vdW-DF2 has dispersion. The cell keeps the untreated lattice, so a modified layer can be strained. Energies have no zero-point, thermal or spin–orbit terms, and none is a barrier. These values haven't been checked against measurements."], "members": [{"member": "bare MgO(100), at 2.8 per nm²", "note": "Back bonds broken in the cell, besides those of the atoms that were exchanged: 2. Added atoms that lie beneath a neighbour: 0. Atoms other than H, N, O, S and halogens that lie over 1.2 Å from the starting places that they best match: 1 Mg (up to 5.6 Å; 1 lifted by over 1.5 Å, and at most 2.4). New bonds among the surface's own atoms: 1 Mg–O.", "r²SCAN+rVV10": -1.21, "RPBE": -0.68, "rev-vdW-DF2": -0.99, "HSE06": -1.06}, {"member": "bare NiO(100), at 2.9 per nm²", "note": "Back bonds broken in the cell, besides those of the atoms that were exchanged: 3. Added atoms that lie beneath a neighbour: 2. Atoms other than H, N, O, S and halogens that lie over 1.2 Å from the starting places that they best match: 1 Ni (up to 2.0 Å; 1 lifted by over 1.5 Å, and at most 1.6).", "r²SCAN+rVV10": -1.52, "RPBE": -1.16, "rev-vdW-DF2": -1.66, "HSE06": -1.17}], "agreement": {"margin": 0.03, "all methods": {"on_each_member's_sign": {"agree": 2, "disagree": 0}, "on_each_pair's_order": {"agree": 1, "disagree": 0}}, "RPBE against r²SCAN+rVV10": {"on_each_member's_sign": {"agree": 2, "disagree": 0}, "on_each_pair's_order": {"agree": 1, "disagree": 0}, "mean_difference": 0.445, "mean_absolute_difference_as_percent_of_the_mean_size": 32.6, "mean_absolute_difference_in_changes_between_members_as_percent_of_their_mean_size": 54.8}, "rev-vdW-DF2 against r²SCAN+rVV10": {"on_each_member's_sign": {"agree": 2, "disagree": 0}, "on_each_pair's_order": {"agree": 1, "disagree": 0}, "mean_difference": 0.04, "mean_absolute_difference_as_percent_of_the_mean_size": 13.2, "mean_absolute_difference_in_changes_between_members_as_percent_of_their_mean_size": 116.1}, "HSE06 against r²SCAN+rVV10": {"on_each_member's_sign": {"agree": 2, "disagree": 0}, "on_each_pair's_order": {"agree": 1, "disagree": 0}, "mean_difference": 0.25, "mean_absolute_difference_as_percent_of_the_mean_size": 18.3, "mean_absolute_difference_in_changes_between_members_as_percent_of_their_mean_size": 64.5}}}, {"quantity": "the rise of the vacuum level over the slab's inside, in eV", "methods_and_checks": ["r²SCAN+rVV10, on the lowest structures that a search on learned potentials and DFT's relaxations found. A mean or a change counts from the starting surface. RPBE, rev-vdW-DF2 and HSE06 are single points on the r²SCAN+rVV10 structures and lattice, and of those only rev-vdW-DF2 has dispersion. The cell keeps the untreated lattice, so a modified layer can be strained. Energies have no zero-point, thermal or spin–orbit terms, and none is a barrier. These values haven't been checked against measurements. A rebuilt layer's shift of levels depends on the structure that its search ended in, which all the methods share. In 76 such layers a second search moved it by a mean 22% (0.24 eV) in r²SCAN+rVV10, and by up to 2 eV, with a change of sign. It moved 78 plain overlayers' shifts by a mean 4%, and seven of those by 0.05 to 0.5 eV."], "members": [{"member": "bare MgO(100), at 2.8 per nm²", "r²SCAN+rVV10": 2.34, "RPBE": 2.31, "rev-vdW-DF2": 2.23, "HSE06": 2.44}, {"member": "bare NiO(100), at 2.9 per nm²", "r²SCAN+rVV10": 1.59, "RPBE": 1.54, "rev-vdW-DF2": 1.38, "HSE06": 1.72}], "agreement": {"margin": 0.03, "all methods": {"on_each_member's_sign": {"agree": 2, "disagree": 0}, "on_each_pair's_order": {"agree": 1, "disagree": 0}}, "RPBE against r²SCAN+rVV10": {"on_each_member's_sign": {"agree": 2, "disagree": 0}, "on_each_pair's_order": {"agree": 1, "disagree": 0}, "mean_difference": -0.04, "mean_absolute_difference_as_percent_of_the_mean_size": 2.0, "mean_absolute_difference_in_changes_between_members_as_percent_of_their_mean_size": 2.7}, "rev-vdW-DF2 against r²SCAN+rVV10": {"on_each_member's_sign": {"agree": 2, "disagree": 0}, "on_each_pair's_order": {"agree": 1, "disagree": 0}, "mean_difference": -0.16, "mean_absolute_difference_as_percent_of_the_mean_size": 8.1, "mean_absolute_difference_in_changes_between_members_as_percent_of_their_mean_size": 13.3}, "HSE06 against r²SCAN+rVV10": {"on_each_member's_sign": {"agree": 2, "disagree": 0}, "on_each_pair's_order": {"agree": 1, "disagree": 0}, "mean_difference": 0.115, "mean_absolute_difference_as_percent_of_the_mean_size": 5.9, "mean_absolute_difference_in_changes_between_members_as_percent_of_their_mean_size": 4.0}}}]}